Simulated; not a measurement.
{"series": "Ordered monolayers: R = benzyl; bare Au(111); 3.43 molecules per nm²", "what_changes": "the head", "about": "These values are gathered from the members' own records, and the series may have further members that aren't given here. A pair of members is compared in the methods that have both. The methods disagree on it if two put it in opposite orders, each by more than any stated margin, and it's otherwise too close to tell if one is within that margin. Signs are counted likewise. A percentage is null where the mean size is within the margin. Agreement between methods doesn't show that they're right.", "quantities": [{"quantity": "the energy of the equation, per molecule, in eV", "methods_and_checks": ["Plane-wave PAW DFT in VASP 6.6.1, at 0 K with no vibrations. rev-vdW-DF2 relaxed the structures, and r²SCAN+rVV10, optB88-vdW and BEEF-vdW are single points on those. These calculations missed our marks against measured monolayers, as their changes of work function are off by 69 to 87%, mostly too negative, and their energies are unchecked. A second, harder search of 55 random layers found a packing over 0.1 eV lower for 3 of them, by up to 0.3 eV (16%). It moved their changes of work function, which depend strongly on the packing, by about 0.14 eV (12%) on average, and by up to 1.6 eV."], "members": [{"member": "R–COOH → RCOO* + ½ H₂", "rev-vdW-DF2": -0.25, "r²SCAN+rVV10": -0.36, "optB88-vdW": -0.48, "BEEF-vdW": 0.15}, {"member": "R–PO(OH)₂ → RPO₃H* + ½ H₂", "rev-vdW-DF2": -0.82, "r²SCAN+rVV10": -1.0, "optB88-vdW": -1.07, "BEEF-vdW": -0.27}, {"member": "R–SH → RS* + ½ H₂", "rev-vdW-DF2": -0.96, "r²SCAN+rVV10": -1.06, "optB88-vdW": -1.05, "BEEF-vdW": -0.4}], "agreement": {"margin": 0.1, "all methods": {"on_each_member's_sign": {"agree": 2, "disagree": 1}, "on_each_pair's_order": {"agree": 2, "disagree": 0, "too_close_to_tell": 1}}, "r²SCAN+rVV10 against rev-vdW-DF2": {"on_each_member's_sign": {"agree": 3, "disagree": 0}, "on_each_pair's_order": {"agree": 2, "disagree": 0, "too_close_to_tell": 1}, "mean_difference": -0.13, "mean_absolute_difference_as_percent_of_the_mean_size": 19.2, "mean_absolute_difference_in_changes_between_members_as_percent_of_their_mean_size": 11.3}, "optB88-vdW against rev-vdW-DF2": {"on_each_member's_sign": {"agree": 3, "disagree": 0}, "on_each_pair's_order": {"agree": 2, "disagree": 0, "too_close_to_tell": 1}, "mean_difference": -0.19, "mean_absolute_difference_as_percent_of_the_mean_size": 28.1, "mean_absolute_difference_in_changes_between_members_as_percent_of_their_mean_size": 22.5}, "BEEF-vdW against rev-vdW-DF2": {"on_each_member's_sign": {"agree": 2, "disagree": 1}, "on_each_pair's_order": {"agree": 3, "disagree": 0}, "mean_difference": 0.503, "mean_absolute_difference_as_percent_of_the_mean_size": 74.4, "mean_absolute_difference_in_changes_between_members_as_percent_of_their_mean_size": 22.5}}}, {"quantity": "the change of work function, in eV", "methods_and_checks": ["Plane-wave PAW DFT in VASP 6.6.1, at 0 K with no vibrations. rev-vdW-DF2 relaxed the structures, and r²SCAN+rVV10, optB88-vdW and BEEF-vdW are single points on those. These calculations missed our marks against measured monolayers, as their changes of work function are off by 69 to 87%, mostly too negative, and their energies are unchecked. A second, harder search of 55 random layers found a packing over 0.1 eV lower for 3 of them, by up to 0.3 eV (16%). It moved their changes of work function, which depend strongly on the packing, by about 0.14 eV (12%) on average, and by up to 1.6 eV."], "members": [{"member": "R–COOH → RCOO* + ½ H₂", "rev-vdW-DF2": -0.67, "r²SCAN+rVV10": -0.56, "optB88-vdW": -0.59, "BEEF-vdW": -0.45}, {"member": "R–PO(OH)₂ → RPO₃H* + ½ H₂", "rev-vdW-DF2": -0.81, "r²SCAN+rVV10": -0.68, "optB88-vdW": -0.77, "BEEF-vdW": -0.58}, {"member": "R–SH → RS* + ½ H₂", "rev-vdW-DF2": -1.28, "r²SCAN+rVV10": -1.19, "optB88-vdW": -1.25, "BEEF-vdW": -1.08}], "agreement": {"margin": 0.3, "all methods": {"on_each_member's_sign": {"agree": 3, "disagree": 0}, "on_each_pair's_order": {"agree": 2, "disagree": 0, "too_close_to_tell": 1}}, "r²SCAN+rVV10 against rev-vdW-DF2": {"on_each_member's_sign": {"agree": 3, "disagree": 0}, "on_each_pair's_order": {"agree": 2, "disagree": 0, "too_close_to_tell": 1}, "mean_difference": 0.11, "mean_absolute_difference_as_percent_of_the_mean_size": 12.0, "mean_absolute_difference_in_changes_between_members_as_percent_of_their_mean_size": 6.6}, "optB88-vdW against rev-vdW-DF2": {"on_each_member's_sign": {"agree": 3, "disagree": 0}, "on_each_pair's_order": {"agree": 2, "disagree": 0, "too_close_to_tell": 1}, "mean_difference": 0.05, "mean_absolute_difference_as_percent_of_the_mean_size": 5.4, "mean_absolute_difference_in_changes_between_members_as_percent_of_their_mean_size": 8.2}, "BEEF-vdW against rev-vdW-DF2": {"on_each_member's_sign": {"agree": 3, "disagree": 0}, "on_each_pair's_order": {"agree": 2, "disagree": 0, "too_close_to_tell": 1}, "mean_difference": 0.217, "mean_absolute_difference_as_percent_of_the_mean_size": 23.6, "mean_absolute_difference_in_changes_between_members_as_percent_of_their_mean_size": 4.9}}}]}